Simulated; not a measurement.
{"material": "P6/mmm TaB₂(10-12) on Pa-3 MgSe₂(100)", "family": "metals on semiconductors and insulators", "design": {"substrate": "MgSe2", "film": "TaB2", "fit": 1}, "method": "One abrupt interface between two stoichiometric slabs in vacuum, at 0 K, with the film strained to the substrate. Indices are on the axes of each space group's standard setting. Each crystal was relaxed beforehand in r²SCAN+rVV10 in VASP. The learned potential PET-MAD ranked its faces and endings, and with D3 chose the arrangement, and but for magnetic metals and some other magnets set the film's thinning and inner displacements and each slab's far face, which DFT holds as they are. r²SCAN+rVV10 in our DFT code (PAW, 480 eV, dipole correction) relaxed up to 6 Å on each side of the interface, and the same atoms of each slab alone, for up to three pairs of endings. The values are those of the pair with the highest work of separation less the cost of its two cuts, which is the potential's less what the bare slabs gain in DFT. Band edges are those of the unstrained bulk crystals in HSE06, plus any spin–orbit shift from r²SCAN in VASP, lined up by the atoms' potentials in each slab's middle, and followed to the interface along any field there.", "check_against_measurements": {"summary": "The barriers were compared with published measurements on 249 pairs, whatever face was measured and with a pair's two barriers related by its measured gap, and were 0.45 eV off for electrons and 0.53 for holes (root mean square), with the largest misses on wide gaps. Their differences between two substrates under one metal beat predicting none, though for electrons only narrowly without the gaps of over 5 eV, but those between two metals on one substrate didn't: they were 0.44 eV off against 0.38, though 70% of those measured at 0.2 eV or more had the right sign. The works were compared with those of 62 pairs, mostly from liquid drops on ceramics or glass and then raised by 28% (the median by which the solid metals' calculated surface energies exceed their liquids' measured surface tensions), and were 0.76 J/m² too high on average, most of all on nitrides, SiC and diamond, and their differences were worse than predicting none (1.04 against 0.54 J/m²). The dipole is unchecked. Where two metals' barriers were calculated to differ by 0.65 eV or more, the measured difference was typically a third of that, so a ranking of metals is the calculation's, and may not hold in real contacts. The 25 electron barriers that were calculated at 0.6 eV or less, with 1.5 eV or more for holes, were 0.5 eV too low on average. About a fifth of the library was added after this comparison: most of its magnets, ordered alloys and semimetals, every crystal of over 24 atoms, and those with Pr, Nd or a noble gas. Eleven electron barriers with those metals, seven of them Cr's, were then 0.77 eV off, or 0.43 without Cr on BN, which was 2.2 eV too low. Three more were stopped unfinished.", "properties": {"electron barrier": {"bar": "missed, with an error in a change of substrate of 0.63 eV, against a bar of 0.40 and 1.31 for predicting no change", "least_change_taken_as_resolved": "0.65 eV"}, "hole barrier": {"bar": "missed, with an error in a change of substrate of 0.80 eV, against a bar of 0.40 and 1.71 for predicting no change", "least_change_taken_as_resolved": "0.8 eV"}}, "failed": {"a barrier's change between two metals on one substrate": "an error of 0.44 eV, against a bar of 0.40 and 0.38 for predicting no change", "work of separation": "an error in a change of 1.04 J/m², against a bar of 0.45 and 0.54 for predicting no change"}}, "known_limit": "Against measurements of liquid metals on crystals with a gap, this method's works of separation did worse than predicting no change. They are those of ideal, clean faces, and can be many times the measured ones, above all on diamond, SiC and nitrides.", "warnings": ["Nothing tests how far the two crystals would react in time, or whether this interface could be grown. Other faces, endings or oxygen contents can give very different values."], "caution": "Some of these results are doubtful; see the notes after them.", "substrate": {"formula": "MgSe2", "space_group": "Pa-3", "lattice_lengths_A": [6.441, 6.441, 6.441], "face": "(100)", "cells_in_the_ending": 1, "outer_planes_before_relaxing": "Se₂, Mg₂ at 0.7 Å, Se₂ at 1.4 Å", "on_the_relaxed_bare_face": "each element's outermost atom lies at a depth of 0.0 Å for Se and 0.9 Å for Mg", "hse06_gap_eV": 2.67, "r2scan_rvv10_gap_without_spin_orbit_coupling_eV": 2.09, "spin_orbit_coupling_included": true, "bare_ionisation_energy_eV": 5.95, "bare_electron_affinity_eV": 3.29}, "film": {"formula": "TaB2", "space_group": "P6/mmm", "lattice_lengths_A": [3.082, 3.082, 3.31], "face": "(10-12)", "cells_in_the_ending": 1, "outer_planes_before_relaxing": "Ta, B at 0.5 Å, B at 0.9 Å, Ta at 1.4 Å", "on_the_relaxed_bare_face": "each element's outermost atom lies at a depth of 0.0 Å for Ta and 0.1 Å for B", "note": "The lattice lengths are the unstrained crystal's, and the bare levels the strained film's.", "bare_work_function_eV": 4.12}, "fit": "2 cells of TaB₂(10-12) on 1 of MgSe₂(100), with [10-1-1] along [010], in 41.5 Å² and 84 atoms; the film is strained by +4.5% and +2.5% in the plane and −1.3% along its normal", "values": {"electron_barrier_eV": 1.11, "hole_barrier_eV": 1.56, "work_of_separation_J_per_m2": 2.68, "shortest_distance_across_A": 2.56, "interface_dipole_eV": -0.27}, "standard_errors": {}, "definitions": {"electron_barrier_eV": "The substrate's conduction edge less the Fermi level.", "hole_barrier_eV": "The Fermi level less the substrate's valence edge.", "work_of_separation_J_per_m2": "The energy to part the interface into two relaxed slabs, with the film still strained.", "shortest_distance_across_A": "The shortest distance between an atom of the substrate and one of the film.", "interface_dipole_eV": "How far joining raises the film's levels against the substrate's, from where a common vacuum level puts them."}, "search": ["the learned potential PET-MAD, with D3's dispersion, relaxed 48 placings of 2 pairs of endings, and has a work of separation of 2.78 J/m² for this one", "MgSe₂ ends, before relaxing and in one cell of its face, in Se₂, Mg₂ at 0.7 Å, Se₂ at 1.4 Å", "TaB₂ ends, before relaxing and in one cell of its face, in Ta, B at 0.5 Å, B at 0.9 Å, Ta at 1.4 Å"], "other_endings": ["in the same DFT with TaB₂ ending in B, B at 0.5 Å, Ta at 0.9 Å, B at 1.4 Å, which ranks 1.40 J/m² behind: electron barrier 1.65 eV, hole barrier 1.02 eV, dipole +0.06 eV and work of separation 1.28 J/m², with a bare work function of 4.99 eV for TaB₂ and B–Se nearest across (its joined cell's furthest atom, of Se, moved 1.12 Å; less sure, for the start of a reaction or of mixing)"], "bonding": "shortest distance across 2.56 Å (Ta–Se, the film's atom first); contacts within 1.17 times their covalent radii and 0.7 Å of both atoms' shortest: Ta–Se 19.3 per nm² at 2.56–3.09 Å, Ta–Mg 2.4 per nm² at 3.13 Å", "structure": {"cell_A": [[6.441, 0.0, 0.0], [0.0, 6.441, 0.0], [0.0, 0.0, 43.2]], "symbols": "Se Se Mg Mg Se Se Se Se Mg Mg Se Se Se Se Mg Mg Se Se Se Se Mg Mg Se Se Se Se Mg Mg Se Se Se Se Mg Mg Se Se B B Ta B B Ta B B Ta B B Ta B B Ta B B Ta B B Ta B B Ta B B Ta B B Ta B B Ta B B Ta B B Ta B B Ta B B Ta B B Ta", "substrate_atoms": 36, "positions_from_the_learned_potential_A": [[3.93, 4.03, 7.0], [5.73, 0.81, 7.0], [6.32, 3.25, 7.93], [3.34, 0.03, 7.93], [2.53, 2.61, 8.32], [0.69, 5.83, 8.32], [3.93, 5.73, 10.35], [5.73, 2.51, 10.35], [0.03, 6.42, 10.95], [3.18, 3.2, 10.94], [2.53, 0.69, 11.67], [0.69, 3.91, 11.67], [3.91, 3.91, 13.52], [5.76, 0.69, 13.52], [0.0, 3.22, 14.21], [3.22, 0.0, 14.21], [2.53, 2.53, 14.89], [0.69, 5.76, 14.89], [3.91, 5.76, 16.74], [5.76, 2.53, 16.74], [0.0, 0.0, 17.43], [3.22, 3.22, 17.43], [2.53, 0.69, 18.11], [0.69, 3.91, 18.11], [3.89, 3.92, 19.93], [5.82, 0.71, 19.99], [6.35, 3.29, 20.74], [3.3, 0.02, 20.6], [2.39, 2.46, 21.13], [0.81, 5.82, 21.4], [4.18, 6.04, 23.1], [5.78, 2.76, 23.62], [6.42, 0.25, 23.86], [3.63, 3.64, 22.91], [2.2, 1.31, 24.78], [2.04, 4.5, 24.81], [1.65, 2.88, 36.2], [2.46, 4.49, 35.95], [0.17, 4.49, 35.41], [4.08, 4.49, 35.19], [4.86, 6.1, 34.75], [2.46, 2.88, 34.06], [6.4, 2.88, 33.65], [0.79, 4.49, 33.19], [4.79, 4.49, 32.77], [2.37, 4.49, 32.27], [3.16, 6.1, 31.82], [0.72, 2.88, 31.38], [4.71, 2.88, 30.93], [5.49, 4.49, 30.46], [3.04, 4.49, 29.96], [0.6, 4.49, 29.53], [1.39, 6.1, 29.05], [5.38, 2.87, 28.65], [2.97, 2.88, 28.11], [3.78, 4.49, 27.67], [1.32, 4.47, 27.26], [5.44, 4.49, 26.65], [6.11, 6.11, 26.37], [3.82, 6.08, 25.87], [1.65, 6.1, 36.2], [2.46, 1.27, 35.95], [0.17, 1.27, 35.41], [4.08, 1.27, 35.19], [4.86, 2.88, 34.75], [2.46, 6.1, 34.06], [6.4, 6.1, 33.65], [0.79, 1.27, 33.19], [4.79, 1.27, 32.77], [2.37, 1.27, 32.27], [3.16, 2.88, 31.82], [0.72, 6.1, 31.38], [4.71, 6.1, 30.92], [5.49, 1.26, 30.46], [3.04, 1.26, 29.96], [0.6, 1.27, 29.53], [1.4, 2.88, 29.06], [5.39, 6.1, 28.61], [2.96, 6.1, 28.09], [3.78, 1.26, 27.67], [1.32, 1.28, 27.24], [5.42, 1.27, 26.66], [6.14, 2.88, 26.45], [3.86, 2.89, 25.94]], "relaxed_positions_A": [[3.93, 4.03, 7.0], [5.73, 0.81, 7.0], [6.32, 3.25, 7.93], [3.34, 0.03, 7.93], [2.53, 2.61, 8.32], [0.69, 5.83, 8.32], [3.93, 5.73, 10.35], [5.73, 2.51, 10.35], [0.03, 6.42, 10.95], [3.18, 3.2, 10.94], [2.53, 0.69, 11.67], [0.69, 3.91, 11.67], [3.91, 3.91, 13.52], [5.76, 0.69, 13.52], [0.0, 3.22, 14.21], [3.22, 0.0, 14.21], [2.53, 2.53, 14.89], [0.69, 5.76, 14.89], [3.91, 5.76, 16.74], [5.76, 2.53, 16.74], [0.0, 0.0, 17.43], [3.22, 3.22, 17.43], [2.53, 0.69, 18.11], [0.69, 3.91, 18.11], [3.9, 3.93, 19.91], [5.84, 0.72, 19.99], [6.35, 3.28, 20.8], [3.32, 0.03, 20.63], [2.42, 2.49, 21.13], [0.82, 5.82, 21.36], [4.19, 6.04, 23.1], [5.81, 2.76, 23.59], [6.45, 0.24, 23.82], [3.62, 3.63, 22.96], [2.2, 1.29, 24.83], [2.05, 4.5, 24.86], [1.6, 2.87, 36.23], [2.4, 4.49, 35.98], [0.11, 4.49, 35.44], [4.03, 4.49, 35.22], [4.8, 6.1, 34.78], [2.4, 2.88, 34.09], [6.35, 2.88, 33.68], [0.73, 4.49, 33.22], [4.74, 4.49, 32.79], [2.32, 4.49, 32.3], [3.11, 6.1, 31.85], [0.66, 2.88, 31.4], [4.67, 2.88, 30.96], [5.46, 4.5, 30.5], [3.02, 4.49, 30.02], [0.58, 4.49, 29.58], [1.38, 6.1, 29.08], [5.37, 2.88, 28.73], [2.97, 2.88, 28.16], [3.77, 4.49, 27.72], [1.31, 4.47, 27.31], [5.44, 4.48, 26.66], [6.1, 6.1, 26.43], [3.81, 6.08, 25.95], [1.6, 6.1, 36.23], [2.4, 1.27, 35.98], [0.11, 1.27, 35.44], [4.03, 1.27, 35.22], [4.8, 2.88, 34.78], [2.4, 6.1, 34.09], [6.35, 6.1, 33.68], [0.73, 1.27, 33.22], [4.74, 1.27, 32.79], [2.32, 1.27, 32.3], [3.11, 2.88, 31.85], [0.66, 6.1, 31.4], [4.67, 6.1, 30.96], [5.46, 1.26, 30.5], [3.02, 1.26, 30.01], [0.58, 1.27, 29.57], [1.38, 2.87, 29.09], [5.38, 6.1, 28.67], [2.97, 6.1, 28.14], [3.77, 1.26, 27.72], [1.32, 1.28, 27.29], [5.44, 1.27, 26.67], [6.13, 2.88, 26.51], [3.87, 2.88, 25.99]], "largest_force_eV_per_A": 0.053}, "notes_on_the_results": {"warnings": ["The joined cell has rearranged, moving an atom of Se in MgSe₂ by 1.5 Å, and another search could end elsewhere.", "The crystals have begun to react or mix, and the values include that. These atoms have lost at least half of their shortest bonds to their own crystal, and are bonded to the other: 2 Se of MgSe₂ (from Mg to Ta)."]}, "run_times": ["structure search with the learned potential PET-MAD and D3 (84 atoms): 202 s on 16 vCPUs (AMD EPYC).", "r²SCAN+rVV10 potentials and edges of a bulk crystal in our DFT code (12 atoms): 12 s on 16 vCPUs (Intel Xeon).", "HSE06 band edges of a bulk crystal in our DFT code (12 atoms): 14 s on 16 vCPUs (AMD EPYC).", "r²SCAN+rVV10 relaxation of a slab in our DFT code, 5 runs (36 to 84 atoms): 27 to 323 s each on 16 vCPUs (AMD EPYC, Intel Xeon).", "r²SCAN+rVV10 single point of a slab in our DFT code, 5 runs (36 to 84 atoms): 17 to 240 s each on 16 vCPUs (AMD EPYC, Intel Xeon)."]}